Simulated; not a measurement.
{"material": "I4₁/a NbO₂(100) on P4₂/mnm MgF₂(100)", "family": "junctions of semiconductors and insulators", "design": {"substrate": "MgF2", "film": "NbO2", "fit": 1}, "method": "One abrupt interface between two stoichiometric slabs in vacuum, at 0 K, with the film strained to the substrate. Indices are on the axes of each space group's standard setting. Each crystal was relaxed beforehand in r²SCAN+rVV10 in VASP. The learned potential PET-MAD ranked its faces and endings, and with D3 chose the arrangement, and but for magnetic metals and some other magnets set the film's thinning and inner displacements and each slab's far face, which DFT holds as they are. r²SCAN+rVV10 in our DFT code (PAW, 480 eV, dipole correction) relaxed up to 6 Å on each side of the interface, and the same atoms of each slab alone, for up to three pairs of endings. The values are those of the pair with the highest work of separation less the cost of its two cuts, which is the potential's less what the bare slabs gain in DFT. Band edges are those of the unstrained bulk crystals in HSE06, plus any spin–orbit shift from r²SCAN in VASP, lined up by the atoms' potentials in each slab's middle, and followed to the interface along any field there.", "check_against_measurements": {"summary": "The valence offsets were compared with published measurements on 103 pairs, whatever face was measured, and the conduction offsets on 40, many of them derived from measured gaps. They were 0.91 and 0.93 eV off (root mean square). Half of the valence offsets were within 0.38 eV, but 19 missed by over 1 eV, and the worst by 3.9 eV. Sorted afterwards, those with a face that is said to be made neutral by a partly filled plane, or with a warning of a field, did no better than predicting no change, and those with a gap of over 6 eV were about 1.2 eV off. The work and the dipole are unchecked. About a fifth of the library was added after this comparison: most of its magnets, ordered alloys and semimetals, every crystal of over 24 atoms, and those with Pr, Nd or a noble gas.", "properties": {"valence offset": {"bar": "missed, with a mean error in a change of 0.92 eV, against a bar of 0.35 and 1.76 for predicting no change", "least_change_taken_as_resolved": "0.95 eV"}, "conduction offset": {"bar": "missed, with a mean error in a change of 0.70 eV, against a bar of 0.35 and 1.42 for predicting no change", "least_change_taken_as_resolved": "0.95 eV"}}}, "known_limit": "Our DFT code often warns that a k-mesh, which is shifted off Γ, lacks the crystal's symmetry. For 107 bulk crystals with that warning, the HSE06 gaps were within 0.1 eV of VASP's. Its effect on the slabs is untested.", "warnings": ["Only those faces of NbO₂ that have small cells were tried, so it may have one of lower energy.", "Nothing tests how far the two crystals would react in time, or whether this interface could be grown. Other faces, endings or oxygen contents can give very different values."], "caution": "Some of these results are doubtful; see the notes after them.", "substrate": {"formula": "MgF2", "space_group": "P4_2/mnm", "lattice_lengths_A": [4.586, 4.586, 3.027], "face": "(100)", "cells_in_the_ending": 1, "outer_planes_before_relaxing": "F, Mg at 0.9 Å, F at 1.8 Å, F at 2.3 Å", "on_the_relaxed_bare_face": "each element's outermost atom lies at a depth of 0.0 Å for F and 1.0 Å for Mg", "hse06_gap_eV": 9.63, "r2scan_rvv10_gap_without_spin_orbit_coupling_eV": 8.14, "spin_orbit_coupling_included": false, "bare_ionisation_energy_eV": 11.62, "bare_electron_affinity_eV": 1.99}, "film": {"formula": "NbO2", "space_group": "I4_1/a", "lattice_lengths_A": [13.685, 13.685, 5.986], "face": "(100)", "cells_in_the_ending": 1, "outer_planes_before_relaxing": "O₄, Nb₈O₈ at 1.5 Å, O₄ at 3.0 Å", "on_the_relaxed_bare_face": "each element's outermost atom lies at a depth of 0.0 Å for O and 1.1 Å for Nb", "note": "The lattice lengths are the unstrained crystal's, and the bare levels the strained film's.", "hse06_gap_eV": 1.52, "r2scan_rvv10_gap_without_spin_orbit_coupling_eV": 0.72, "spin_orbit_coupling_included": true, "bare_ionisation_energy_eV": 4.86, "bare_electron_affinity_eV": 3.34}, "fit": "1 cell of NbO₂(100) on 6 of MgF₂(100), with [001] along [001], in 83.3 Å² and 336 atoms; the film is strained by +1.1% and +0.5% in the plane and −0.6% along its normal", "values": {"valence_offset_eV": 6.21, "conduction_offset_eV": -1.9, "work_of_separation_J_per_m2": 0.92, "shortest_distance_across_A": 1.96, "interface_dipole_eV": -0.55, "alignment": "straddling (type I), with the lower conduction edge in NbO₂ and the higher valence edge in NbO₂"}, "standard_errors": {"valence_offset_eV": 0.01, "conduction_offset_eV": 0.01, "interface_dipole_eV": 0.01}, "definitions": {"valence_offset_eV": "The film's valence edge less the substrate's.", "conduction_offset_eV": "The film's conduction edge less the substrate's.", "work_of_separation_J_per_m2": "The energy to part the interface into two relaxed slabs, with the film still strained.", "shortest_distance_across_A": "The shortest distance between an atom of the substrate and one of the film.", "interface_dipole_eV": "How far joining raises the film's levels against the substrate's, from where a common vacuum level puts them.", "standard_errors": "Rough allowances for tied endings, a field in a slab, charge in r²SCAN's bands or a semimetal's gap on the k-mesh. They aren't statistical, and leave out the method's own error."}, "search": ["the learned potential PET-MAD, with D3's dispersion, relaxed 32 placings of 2 pairs of endings, and has a work of separation of 1.03 J/m² for this one", "MgF₂ ends, before relaxing and in one cell of its face, in F, Mg at 0.9 Å, F at 1.8 Å, F at 2.3 Å", "NbO₂ ends, before relaxing and in one cell of its face, in O₄, Nb₈O₈ at 1.5 Å, O₄ at 3.0 Å"], "other_endings": ["in the same DFT with NbO₂ ending in another arrangement of the same planes, which ranks 0.02 J/m² behind: valence offset +6.18 eV, conduction offset −1.93 eV, dipole −0.56 eV and work of separation 0.92 J/m², with a bare ionisation energy of 4.88 eV for NbO₂ and O–Mg nearest across (its joined cell's furthest atom, of F, moved 2.61 Å; less sure, for a field in a slab, next to no gap in the joined cell, states deep in a bare slab's gap, a rearranged joined cell and the start of a reaction or of mixing)", "another pair of endings ties with the first, in this ranking or in the potential's alone, so its values could have come first"], "bonding": "shortest distance across 1.96 Å (O–Mg, the film's atom first); contacts within 1.17 times their covalent radii and 0.7 Å of both atoms' shortest: O–Mg 3.6 per nm² at 1.96–2.17 Å, Nb–F 4.8 per nm² at 2.01–2.36 Å", "structure": {"cell_A": [[6.053, 0.0, 0.0], [0.0, 13.759, 0.0], [0.0, 0.0, 60.48]], "symbols": "F Mg F F Mg F F Mg F F Mg F F Mg F F Mg F F Mg F F Mg F F Mg F F Mg F F Mg F F Mg F F Mg F F Mg F F Mg F F Mg F F Mg F F Mg F F Mg F F Mg F F Mg F F Mg F F Mg F F Mg F F Mg F F Mg F F Mg F F Mg F F Mg F F Mg F F Mg F F Mg F F Mg F F Mg F F Mg F F Mg F F Mg F F Mg F F Mg F F Mg F F Mg F F Mg F F Mg F F Mg F F Mg F F Mg F F Mg F F Mg F O O O O Nb Nb O O Nb Nb O O Nb Nb O O O O Nb Nb O O O O O O O O Nb Nb O O O O Nb Nb O O Nb Nb O O Nb Nb O O O O O O O O Nb Nb O O Nb Nb O O Nb Nb O O O O Nb Nb O O O O O O O O Nb Nb O O O O Nb Nb O O Nb Nb O O Nb Nb O O O O O O O O Nb Nb Nb Nb O O O O Nb Nb O O O O Nb Nb O O O O O O O O Nb Nb O O O O Nb Nb O O Nb Nb O O Nb Nb O O O O O O O O Nb Nb O O Nb Nb O O Nb Nb O O O O Nb Nb O O O O O O O O Nb Nb O O O O Nb Nb O O Nb Nb O O Nb Nb O O O O", "substrate_atoms": 144, "positions_from_the_learned_potential_A": [[6.05, 1.64, 7.48], [1.51, 2.24, 8.47], [6.05, 3.31, 9.31], [1.51, 0.95, 9.93], [6.05, 0.0, 10.8], [1.51, 3.66, 11.69], [0.0, 1.37, 12.21], [1.51, 2.29, 13.11], [0.0, 3.2, 14.02], [1.51, 0.9, 14.5], [0.0, 0.0, 15.41], [1.51, 3.68, 16.31], [0.0, 1.39, 16.79], [1.51, 2.29, 17.7], [0.0, 3.2, 18.6], [1.51, 0.9, 19.09], [0.0, 0.0, 19.99], [1.52, 3.69, 20.94], [0.09, 1.39, 21.49], [1.63, 2.38, 22.38], [0.08, 3.26, 23.37], [1.75, 0.98, 23.85], [0.33, 13.75, 24.65], [2.37, 5.63, 26.15], [6.05, 6.22, 7.48], [1.51, 6.82, 8.47], [6.05, 7.89, 9.31], [1.51, 5.54, 9.93], [6.05, 4.59, 10.8], [1.51, 8.25, 11.69], [0.0, 5.96, 12.21], [1.51, 6.88, 13.11], [0.0, 7.78, 14.02], [1.51, 5.49, 14.5], [0.0, 4.59, 15.41], [1.51, 8.27, 16.31], [0.0, 5.97, 16.79], [1.51, 6.88, 17.7], [0.0, 7.78, 18.6], [1.51, 5.49, 19.09], [0.0, 4.59, 19.99], [1.5, 8.26, 20.87], [5.98, 5.94, 21.37], [1.39, 6.87, 22.19], [5.94, 7.85, 23.06], [1.35, 5.64, 23.76], [5.92, 4.63, 24.74], [1.49, 7.97, 25.14], [6.05, 10.81, 7.48], [1.51, 11.41, 8.47], [6.05, 12.48, 9.31], [1.51, 10.13, 9.93], [6.05, 9.18, 10.8], [1.51, 12.83, 11.69], [0.0, 10.55, 12.21], [1.51, 11.47, 13.11], [0.0, 12.37, 14.02], [1.51, 10.08, 14.5], [0.0, 9.17, 15.41], [1.51, 12.85, 16.31], [0.0, 10.56, 16.79], [1.51, 11.47, 17.7], [0.0, 12.37, 18.6], [1.51, 10.08, 19.09], [0.0, 9.17, 19.99], [1.52, 12.83, 20.95], [0.0, 10.52, 21.47], [1.52, 11.44, 22.33], [0.05, 12.4, 23.29], [1.34, 10.21, 23.91], [5.85, 8.91, 24.71], [2.04, 13.17, 25.76], [3.03, 1.64, 7.48], [4.54, 2.24, 8.47], [3.03, 3.31, 9.31], [4.54, 0.95, 9.93], [3.03, 0.0, 10.8], [4.54, 3.66, 11.69], [3.03, 1.37, 12.21], [4.54, 2.29, 13.11], [3.03, 3.2, 14.02], [4.54, 0.9, 14.5], [3.03, 0.0, 15.41], [4.54, 3.68, 16.31], [3.03, 1.39, 16.79], [4.54, 2.29, 17.7], [3.03, 3.2, 18.6], [4.54, 0.9, 19.09], [3.03, 0.0, 19.99], [4.56, 3.69, 20.92], [3.1, 1.33, 21.47], [4.62, 2.36, 22.35], [3.15, 3.15, 23.28], [4.85, 1.01, 23.85], [3.37, 0.05, 24.53], [5.62, 5.97, 26.1], [3.03, 6.22, 7.48], [4.54, 6.82, 8.47], [3.03, 7.89, 9.31], [4.54, 5.54, 9.93], [3.03, 4.59, 10.8], [4.54, 8.25, 11.69], [3.03, 5.96, 12.21], [4.54, 6.88, 13.11], [3.03, 7.78, 14.02], [4.54, 5.49, 14.5], [3.03, 4.59, 15.41], [4.54, 8.27, 16.31], [3.03, 5.97, 16.79], [4.54, 6.88, 17.7], [3.03, 7.78, 18.6], [4.54, 5.49, 19.09], [3.03, 4.59, 19.99], [4.52, 8.26, 20.87], [2.96, 5.95, 21.39], [4.49, 6.86, 22.19], [2.92, 7.78, 23.07], [4.43, 5.62, 23.78], [2.9, 6.53, 24.64], [4.15, 7.95, 25.18], [3.03, 10.81, 7.48], [4.54, 11.41, 8.47], [3.03, 12.48, 9.31], [4.54, 10.13, 9.93], [3.03, 9.18, 10.8], [4.54, 12.83, 11.69], [3.03, 10.55, 12.21], [4.54, 11.47, 13.11], [3.03, 12.37, 14.02], [4.54, 10.08, 14.5], [3.03, 9.17, 15.41], [4.54, 12.85, 16.31], [3.03, 10.56, 16.79], [4.54, 11.47, 17.7], [3.03, 12.37, 18.6], [4.54, 10.08, 19.09], [3.03, 9.17, 19.99], [4.56, 12.83, 20.95], [3.03, 10.51, 21.5], [4.57, 11.43, 22.34], [3.08, 12.37, 23.29], [4.46, 10.16, 23.89], [2.86, 9.35, 24.73], [4.94, 13.14, 25.75], [5.42, 13.24, 53.0], [5.41, 6.36, 52.99], [2.39, 13.24, 52.97], [2.39, 6.37, 52.97], [5.63, 2.92, 51.51], [5.2, 9.8, 51.51], [3.85, 4.24, 51.82], [0.92, 11.12, 51.82], [0.86, 13.07, 51.81], [3.91, 6.19, 51.81], [0.9, 8.49, 51.81], [3.87, 1.61, 51.81], [3.91, 13.42, 51.85], [0.86, 6.54, 51.85], [3.84, 8.36, 51.92], [0.93, 1.49, 51.93], [0.93, 4.36, 51.92], [3.85, 11.25, 51.92], [2.55, 9.8, 51.34], [2.23, 2.93, 51.34], [2.38, 13.27, 50.39], [2.39, 6.39, 50.39], [5.41, 13.25, 50.4], [5.42, 6.37, 50.4], [5.13, 3.02, 49.73], [5.7, 9.92, 49.72], [2.45, 2.96, 49.52], [2.32, 9.83, 49.52], [2.17, 6.47, 48.37], [2.6, 13.36, 48.37], [3.85, 11.77, 48.37], [0.91, 4.89, 48.36], [0.86, 7.98, 48.29], [3.92, 1.1, 48.29], [0.67, 2.9, 48.35], [4.11, 9.78, 48.35], [3.92, 7.82, 48.36], [0.85, 0.93, 48.36], [4.01, 3.21, 48.14], [0.77, 10.09, 48.13], [0.91, 12.01, 48.33], [3.87, 5.12, 48.33], [5.27, 13.32, 48.17], [5.55, 6.45, 48.17], [2.4, 2.96, 46.92], [2.38, 9.84, 46.92], [5.35, 2.95, 46.76], [5.48, 9.83, 46.76], [2.45, 6.35, 46.4], [2.33, 13.24, 46.4], [5.4, 6.34, 46.24], [5.43, 13.22, 46.24], [2.58, 9.77, 45.01], [2.19, 2.88, 45.01], [0.86, 11.14, 44.89], [3.91, 4.26, 44.89], [3.75, 6.16, 44.88], [1.03, 13.04, 44.88], [3.9, 1.5, 44.88], [0.87, 8.38, 44.88], [1.06, 6.46, 44.87], [3.72, 13.34, 44.87], [0.83, 1.36, 44.88], [3.94, 8.24, 44.88], [3.97, 11.32, 44.87], [0.82, 4.44, 44.87], [5.58, 2.88, 44.74], [5.25, 9.76, 44.74], [5.39, 6.35, 43.53], [5.44, 13.23, 43.53], [2.47, 6.34, 43.34], [2.31, 13.22, 43.34], [2.31, 9.85, 43.01], [2.47, 2.97, 43.01], [5.44, 9.83, 42.82], [5.39, 2.96, 42.82], [5.25, 13.31, 41.62], [5.58, 6.43, 41.62], [0.8, 4.86, 41.48], [3.96, 11.74, 41.48], [3.95, 1.07, 41.47], [0.84, 7.95, 41.47], [3.72, 9.72, 41.48], [1.06, 2.84, 41.48], [0.87, 0.93, 41.47], [3.9, 7.81, 41.47], [1.02, 10.03, 41.47], [3.76, 3.15, 41.48], [3.92, 5.05, 41.47], [0.86, 11.93, 41.47], [2.2, 6.41, 41.35], [2.58, 13.3, 41.35], [5.43, 9.84, 40.12], [5.4, 2.96, 40.11], [2.33, 9.83, 39.96], [2.45, 2.95, 39.96], [5.48, 13.23, 39.6], [5.35, 6.36, 39.6], [2.38, 13.22, 39.44], [2.4, 6.34, 39.44], [5.61, 2.89, 38.21], [5.22, 9.76, 38.21], [0.73, 13.04, 38.08], [4.05, 6.16, 38.08], [3.89, 4.26, 38.09], [0.89, 11.14, 38.09], [0.88, 8.38, 38.08], [3.9, 1.5, 38.08], [4.08, 13.34, 38.07], [0.7, 6.46, 38.07], [3.85, 8.23, 38.08], [0.91, 1.36, 38.08], [0.94, 4.44, 38.07], [3.85, 11.32, 38.07], [2.55, 9.76, 37.94], [2.22, 2.88, 37.94], [2.36, 13.23, 36.73], [2.41, 6.35, 36.73], [5.5, 13.22, 36.54], [5.34, 6.34, 36.54], [5.33, 2.97, 36.21], [5.5, 9.85, 36.21], [2.41, 2.95, 36.02], [2.36, 9.84, 36.02], [2.22, 6.43, 34.81], [2.56, 13.31, 34.81], [3.83, 11.74, 34.68], [0.94, 4.86, 34.68], [0.92, 7.95, 34.67], [3.87, 1.07, 34.67], [0.69, 2.84, 34.68], [4.09, 9.72, 34.68], [3.9, 7.81, 34.67], [0.88, 0.93, 34.67], [4.05, 3.15, 34.67], [0.73, 10.03, 34.67], [0.89, 11.93, 34.67], [3.89, 5.05, 34.66], [5.22, 13.29, 34.54], [5.61, 6.42, 34.54], [2.4, 2.96, 33.31], [2.38, 9.84, 33.31], [5.35, 2.95, 33.15], [5.48, 9.83, 33.16], [2.45, 6.35, 32.79], [2.33, 13.24, 32.79], [5.4, 6.34, 32.64], [5.43, 13.22, 32.64], [2.56, 9.77, 31.34], [2.23, 2.88, 31.38], [0.85, 11.12, 31.24], [3.92, 4.21, 31.22], [3.8, 6.14, 31.39], [1.0, 13.04, 31.34], [3.89, 1.51, 31.26], [0.9, 8.38, 31.24], [1.05, 6.45, 31.26], [3.7, 13.32, 31.27], [0.85, 1.34, 31.28], [3.91, 8.22, 31.33], [3.97, 11.34, 31.21], [0.82, 4.44, 31.18], [5.59, 2.86, 31.16], [5.23, 9.75, 31.18], [5.36, 6.4, 30.01], [5.43, 13.28, 29.93], [2.6, 6.34, 29.85], [2.2, 13.27, 29.76], [2.29, 9.8, 29.25], [2.49, 2.8, 29.23], [5.61, 9.82, 29.21], [5.33, 2.77, 29.14], [5.19, 13.26, 28.09], [5.61, 6.35, 28.15], [0.84, 4.78, 28.16], [3.89, 11.7, 27.94], [3.88, 0.98, 27.61], [0.91, 7.86, 27.84], [3.94, 9.64, 28.14], [1.0, 2.78, 28.02], [0.77, 0.83, 27.7], [3.89, 7.71, 27.93], [0.94, 9.98, 27.69], [4.0, 3.1, 27.61], [3.96, 4.97, 28.02], [0.79, 11.93, 27.77], [2.19, 6.33, 28.03], [2.53, 13.24, 27.91], [5.47, 9.75, 26.6], [5.49, 3.17, 26.45], [2.53, 9.9, 26.63], [2.37, 2.96, 26.64]], "relaxed_positions_A": [[6.05, 1.64, 7.48], [1.51, 2.24, 8.47], [6.05, 3.31, 9.31], [1.51, 0.95, 9.93], [6.05, 0.0, 10.8], [1.51, 3.66, 11.69], [0.0, 1.37, 12.21], [1.51, 2.29, 13.11], [0.0, 3.2, 14.02], [1.51, 0.9, 14.5], [0.0, 0.0, 15.41], [1.51, 3.68, 16.31], [0.0, 1.39, 16.79], [1.51, 2.29, 17.7], [0.0, 3.2, 18.6], [1.51, 0.9, 19.09], [0.0, 0.0, 19.99], [1.51, 3.69, 20.91], [0.08, 1.4, 21.47], [1.62, 2.38, 22.39], [0.07, 3.26, 23.35], [1.74, 0.99, 23.84], [0.32, 13.77, 24.66], [2.28, 5.67, 26.17], [6.05, 6.22, 7.48], [1.51, 6.82, 8.47], [6.05, 7.89, 9.31], [1.51, 5.54, 9.93], [6.05, 4.59, 10.8], [1.51, 8.25, 11.69], [0.0, 5.96, 12.21], [1.51, 6.88, 13.11], [0.0, 7.78, 14.02], [1.51, 5.49, 14.5], [0.0, 4.59, 15.41], [1.51, 8.27, 16.31], [0.0, 5.97, 16.79], [1.51, 6.88, 17.7], [0.0, 7.78, 18.6], [1.51, 5.49, 19.09], [0.0, 4.59, 19.99], [1.5, 8.25, 20.85], [5.98, 5.94, 21.35], [1.38, 6.87, 22.21], [5.93, 7.87, 23.04], [1.34, 5.61, 23.75], [5.91, 4.57, 24.82], [1.49, 7.95, 25.08], [6.05, 10.81, 7.48], [1.51, 11.41, 8.47], [6.05, 12.48, 9.31], [1.51, 10.13, 9.93], [6.05, 9.18, 10.8], [1.51, 12.83, 11.69], [0.0, 10.55, 12.21], [1.51, 11.47, 13.11], [0.0, 12.37, 14.02], [1.51, 10.08, 14.5], [0.0, 9.17, 15.41], [1.51, 12.85, 16.31], [0.0, 10.56, 16.79], [1.51, 11.47, 17.7], [0.0, 12.37, 18.6], [1.51, 10.08, 19.09], [0.0, 9.17, 19.99], [1.52, 12.83, 20.92], [0.01, 10.54, 21.44], [1.53, 11.46, 22.35], [0.06, 12.43, 23.27], [1.35, 10.2, 23.86], [5.84, 8.91, 24.72], [1.97, 13.16, 25.74], [3.03, 1.64, 7.48], [4.54, 2.24, 8.47], [3.03, 3.31, 9.31], [4.54, 0.95, 9.93], [3.03, 0.0, 10.8], [4.54, 3.66, 11.69], [3.03, 1.37, 12.21], [4.54, 2.29, 13.11], [3.03, 3.2, 14.02], [4.54, 0.9, 14.5], [3.03, 0.0, 15.41], [4.54, 3.68, 16.31], [3.03, 1.39, 16.79], [4.54, 2.29, 17.7], [3.03, 3.2, 18.6], [4.54, 0.9, 19.09], [3.03, 0.0, 19.99], [4.56, 3.68, 20.9], [3.1, 1.35, 21.44], [4.62, 2.36, 22.35], [3.14, 3.17, 23.25], [4.83, 1.0, 23.83], [3.36, 0.08, 24.59], [5.55, 5.98, 26.1], [3.03, 6.22, 7.48], [4.54, 6.82, 8.47], [3.03, 7.89, 9.31], [4.54, 5.54, 9.93], [3.03, 4.59, 10.8], [4.54, 8.25, 11.69], [3.03, 5.96, 12.21], [4.54, 6.88, 13.11], [3.03, 7.78, 14.02], [4.54, 5.49, 14.5], [3.03, 4.59, 15.41], [4.54, 8.27, 16.31], [3.03, 5.97, 16.79], [4.54, 6.88, 17.7], [3.03, 7.78, 18.6], [4.54, 5.49, 19.09], [3.03, 4.59, 19.99], [4.52, 8.24, 20.84], [2.95, 5.95, 21.37], [4.48, 6.84, 22.21], [2.92, 7.76, 23.04], [4.42, 5.59, 23.77], [2.9, 6.5, 24.64], [4.14, 7.94, 25.13], [3.03, 10.81, 7.48], [4.54, 11.41, 8.47], [3.03, 12.48, 9.31], [4.54, 10.13, 9.93], [3.03, 9.18, 10.8], [4.54, 12.83, 11.69], [3.03, 10.55, 12.21], [4.54, 11.47, 13.11], [3.03, 12.37, 14.02], [4.54, 10.08, 14.5], [3.03, 9.17, 15.41], [4.54, 12.85, 16.31], [3.03, 10.56, 16.79], [4.54, 11.47, 17.7], [3.03, 12.37, 18.6], [4.54, 10.08, 19.09], [3.03, 9.17, 19.99], [4.56, 12.83, 20.93], [3.04, 10.53, 21.47], [4.58, 11.45, 22.36], [3.09, 12.41, 23.29], [4.45, 10.16, 23.86], [2.86, 9.35, 24.74], [4.92, 13.12, 25.72], [5.33, 13.24, 52.99], [5.32, 6.36, 52.99], [2.3, 13.25, 52.96], [2.3, 6.37, 52.96], [5.54, 2.92, 51.51], [5.12, 9.81, 51.5], [3.76, 4.24, 51.82], [0.84, 11.12, 51.82], [0.78, 13.07, 51.81], [3.82, 6.19, 51.8], [0.82, 8.49, 51.8], [3.78, 1.61, 51.8], [3.83, 13.42, 51.84], [0.77, 6.54, 51.84], [3.76, 8.37, 51.92], [0.84, 1.49, 51.92], [0.84, 4.37, 51.91], [3.76, 11.25, 51.91], [2.46, 9.81, 51.33], [2.14, 2.93, 51.33], [2.29, 13.27, 50.38], [2.31, 6.39, 50.38], [5.32, 13.25, 50.39], [5.33, 6.38, 50.39], [5.05, 3.03, 49.72], [5.61, 9.92, 49.72], [2.37, 2.96, 49.51], [2.23, 9.83, 49.52], [2.09, 6.47, 48.36], [2.51, 13.36, 48.37], [3.76, 11.77, 48.36], [0.82, 4.89, 48.36], [0.77, 7.98, 48.28], [3.84, 1.1, 48.28], [0.58, 2.9, 48.34], [4.02, 9.78, 48.34], [3.83, 7.82, 48.35], [0.76, 0.94, 48.35], [3.92, 3.21, 48.13], [0.68, 10.09, 48.12], [0.82, 12.01, 48.32], [3.78, 5.12, 48.32], [5.19, 13.32, 48.16], [5.47, 6.45, 48.16], [2.31, 2.96, 46.91], [2.29, 9.85, 46.91], [5.26, 2.95, 46.75], [5.39, 9.83, 46.75], [2.37, 6.36, 46.39], [2.24, 13.24, 46.39], [5.32, 6.34, 46.23], [5.34, 13.22, 46.23], [2.49, 9.77, 45.0], [2.11, 2.89, 45.0], [0.77, 11.14, 44.88], [3.83, 4.26, 44.88], [3.67, 6.16, 44.87], [0.94, 13.04, 44.87], [3.82, 1.5, 44.87], [0.79, 8.38, 44.87], [0.97, 6.47, 44.86], [3.63, 13.35, 44.86], [0.74, 1.36, 44.87], [3.85, 8.24, 44.87], [3.88, 11.32, 44.87], [0.73, 4.44, 44.86], [5.49, 2.88, 44.73], [5.16, 9.76, 44.73], [5.3, 6.35, 43.53], [5.35, 13.23, 43.52], [2.38, 6.34, 43.34], [2.22, 13.22, 43.34], [2.22, 9.85, 43.0], [2.38, 2.97, 43.0], [5.35, 9.83, 42.81], [5.3, 2.96, 42.81], [5.16, 13.31, 41.61], [5.5, 6.43, 41.61], [0.72, 4.86, 41.48], [3.88, 11.74, 41.47], [3.86, 1.07, 41.46], [0.76, 7.95, 41.47], [3.63, 9.72, 41.48], [0.97, 2.85, 41.48], [0.79, 0.93, 41.47], [3.82, 7.81, 41.46], [0.93, 10.03, 41.47], [3.67, 3.15, 41.47], [3.83, 5.05, 41.46], [0.78, 11.93, 41.46], [2.11, 6.41, 41.34], [2.5, 13.3, 41.34], [5.34, 9.84, 40.11], [5.32, 2.97, 40.11], [2.24, 9.83, 39.95], [2.37, 2.95, 39.95], [5.39, 13.24, 39.59], [5.26, 6.36, 39.59], [2.29, 13.22, 39.43], [2.31, 6.34, 39.43], [5.52, 2.89, 38.2], [5.13, 9.77, 38.2], [0.64, 13.04, 38.07], [3.97, 6.16, 38.07], [3.8, 4.26, 38.08], [0.8, 11.14, 38.08], [0.79, 8.38, 38.07], [3.81, 1.5, 38.07], [3.99, 13.35, 38.06], [0.61, 6.47, 38.06], [3.77, 8.24, 38.07], [0.83, 1.36, 38.07], [0.85, 4.44, 38.06], [3.76, 11.32, 38.06], [2.47, 9.76, 37.93], [2.13, 2.88, 37.93], [2.28, 13.23, 36.72], [2.33, 6.35, 36.72], [5.41, 13.22, 36.53], [5.25, 6.34, 36.53], [5.25, 2.97, 36.2], [5.41, 9.85, 36.2], [2.33, 2.96, 36.01], [2.28, 9.84, 36.01], [2.13, 6.43, 34.81], [2.47, 13.31, 34.81], [3.74, 11.74, 34.67], [0.85, 4.87, 34.67], [0.83, 7.95, 34.66], [3.78, 1.07, 34.66], [0.6, 2.84, 34.67], [4.0, 9.73, 34.67], [3.81, 7.81, 34.66], [0.79, 0.93, 34.66], [3.96, 3.15, 34.66], [0.64, 10.03, 34.66], [0.8, 11.93, 34.66], [3.8, 5.05, 34.66], [5.14, 13.29, 34.54], [5.52, 6.42, 34.54], [2.31, 2.96, 33.3], [2.29, 9.85, 33.3], [5.26, 2.95, 33.15], [5.39, 9.83, 33.15], [2.37, 6.36, 32.79], [2.24, 13.24, 32.79], [5.32, 6.34, 32.63], [5.34, 13.22, 32.63], [2.49, 9.8, 31.32], [2.11, 2.89, 31.29], [0.75, 11.18, 31.24], [3.85, 4.27, 31.21], [3.72, 6.17, 31.38], [0.92, 13.08, 31.32], [3.84, 1.5, 31.28], [0.78, 8.39, 31.25], [0.95, 6.48, 31.26], [3.63, 13.37, 31.29], [0.73, 1.32, 31.29], [3.83, 8.22, 31.36], [3.89, 11.39, 31.21], [0.74, 4.52, 31.21], [5.54, 2.89, 31.12], [5.12, 9.78, 31.15], [5.27, 6.44, 30.0], [5.32, 13.29, 29.89], [2.52, 6.42, 29.87], [2.16, 13.3, 29.74], [2.16, 9.81, 29.25], [2.53, 2.78, 29.23], [5.54, 9.82, 29.19], [5.18, 2.71, 29.11], [5.13, 13.26, 28.06], [5.51, 6.36, 28.13], [0.75, 4.78, 28.18], [3.8, 11.73, 27.85], [3.8, 0.93, 27.5], [0.8, 7.87, 27.82], [3.86, 9.65, 28.17], [0.89, 2.78, 28.18], [0.7, 0.84, 27.69], [3.8, 7.74, 27.88], [0.88, 9.99, 27.67], [3.89, 3.13, 27.57], [3.86, 4.99, 28.02], [0.71, 11.94, 27.77], [2.08, 6.34, 28.05], [2.43, 13.25, 27.9], [5.43, 9.76, 26.55], [5.39, 3.19, 26.41], [2.44, 9.91, 26.58], [2.27, 2.96, 26.65]], "largest_force_eV_per_A": 0.06}, "notes_on_the_results": {"warnings": ["The slab of NbO₂ carries a field, by which its levels are put 0.15 eV higher at the interface than in its middle. The values are less sure for that.", "Alone, the slab of NbO₂ has states deep in its gap, as a face that isn't fully reconstructed does. Its bare levels, the dipole and the work may therefore be far from a real surface's, and so may the line-up where the crystals hardly bond.", "The joined cell has next to no gap in r²SCAN, so the offsets depend on how the states there are filled.", "The joined cell has rearranged, moving an atom of F in MgF₂ by 2.6 Å, and another search could end elsewhere.", "The crystals have begun to react or mix, and the values include that. These atoms have lost at least half of their shortest bonds to their own crystal, and are bonded to the other: 2 F of MgF₂ (from Mg to Nb)."]}, "run_times": ["structure search with the learned potential PET-MAD and D3 (336 atoms): 1,178 s on 16 vCPUs (AMD EPYC).", "r²SCAN+rVV10 potentials and edges of a bulk crystal in our DFT code, 2 runs (6 to 48 atoms): 3 to 22 s each on 16 vCPUs (AMD EPYC).", "HSE06 band edges of a bulk crystal in our DFT code (6 atoms): 5 s on 16 vCPUs (Intel Xeon).", "HSE06 band edges of a bulk crystal in our DFT code (48 atoms): 22 s on 60 vCPUs (AMD EPYC).", "r²SCAN+rVV10 relaxation of a slab in our DFT code, 2 runs (336 atoms): 1,518 to 3,853 s each on 60 vCPUs (Intel Xeon).", "r²SCAN+rVV10 single point of a slab in our DFT code, 2 runs (336 atoms): 316 to 401 s each on 60 vCPUs (Intel Xeon).", "r²SCAN+rVV10 relaxation of a slab in our DFT code, 3 runs (144 to 192 atoms): 169 to 1,405 s each on 16 vCPUs (AMD EPYC).", "r²SCAN+rVV10 single point of a slab in our DFT code, 3 runs (144 to 192 atoms): 86 to 175 s each on 16 vCPUs (AMD EPYC)."]}